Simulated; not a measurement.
{"material": "F-43m GaN(110) on P4₂/mnm SnO₂(110)", "family": "junctions of semiconductors and insulators", "design": {"substrate": "SnO2", "film": "GaN F-43m", "fit": 1}, "method": "One abrupt interface between two stoichiometric slabs in vacuum, at 0 K, with the film strained to the substrate. Each crystal was relaxed beforehand in r²SCAN+rVV10 in VASP. The learned potential PET-MAD ranked its faces and endings, and with D3 chose the arrangement, and but for a ferromagnet set the film's thinning and inner displacements and each slab's far face, which DFT holds as they are. r²SCAN+rVV10 in our DFT code (PAW, 480 eV, dipole correction) relaxed up to 6 Å on each side of the interface, and the same atoms of each slab alone, for up to three pairs of endings. The values are those of the pair with the highest work of separation less what its two cuts cost in the potential. Band edges are those of the unstrained bulk crystals in HSE06, plus any spin–orbit shift from r²SCAN in VASP, lined up by the atoms' potentials in each slab's middle, and followed to the interface along any field there.", "check_against_measurements": {"summary": "The valence offsets were compared with published measurements on 103 pairs, whatever face was measured, and the conduction offsets on 40, many of them derived from measured gaps. They were 0.91 and 0.93 eV off (root mean square). Half of the valence offsets were within 0.38 eV, but 19 missed by over 1 eV, and the worst by 3.9 eV. Sorted afterwards, those with a face that is said to be made neutral by a partly filled plane, or with a warning of a field, did no better than predicting no change, and those with a gap of over 6 eV were about 1.2 eV off. The work and the dipole are unchecked. About a fifth of the library was added after this comparison: most of its magnets, ordered alloys and semimetals, every crystal of over 24 atoms, and those with Pr, Nd or a noble gas.", "properties": {"valence offset": {"bar": "missed, with a mean error in a change of 0.92 eV, against a bar of 0.35 and 1.76 for predicting no change", "least_change_taken_as_resolved": "0.95 eV"}, "conduction offset": {"bar": "missed, with a mean error in a change of 0.70 eV, against a bar of 0.35 and 1.42 for predicting no change", "least_change_taken_as_resolved": "0.95 eV"}}}, "known_limit": "Our DFT code often warns that a k-mesh, which is shifted off Γ, lacks the crystal's symmetry. For 107 bulk crystals with that warning, the HSE06 gaps were within 0.1 eV of VASP's. Its effect on the slabs is untested.", "warnings": ["Nothing tests whether the two crystals would react, or whether this interface could be grown. Other faces, endings or oxygen contents can give very different values."], "caution": "Some of these results are doubtful; see the notes after them.", "substrate": {"formula": "SnO2", "space_group": "P4_2/mnm", "lattice_lengths_A": [4.752, 4.752, 3.205], "face": "(110)", "cells_in_the_ending": 1, "outer_planes_before_relaxing": "O, Sn₂O₂ at 1.3 Å, O at 2.6 Å", "hse06_gap_eV": 2.85, "spin_orbit_coupling_included": true, "bare_ionisation_energy_eV": 9.12, "bare_electron_affinity_eV": 6.27}, "film": {"formula": "GaN", "space_group": "F-43m", "lattice_lengths_A": [4.497, 4.497, 4.497], "face": "(110)", "cells_in_the_ending": 1, "outer_planes_before_relaxing": "GaN, GaN at 1.6 Å", "hse06_gap_eV": 3.0, "spin_orbit_coupling_included": true, "bare_ionisation_energy_eV": 6.65, "bare_electron_affinity_eV": 3.65}, "fit": "3 cells of GaN(110) on 2 of SnO₂(110), with [1-10] along [001], in 43.1 Å² and 144 atoms; the film is strained by +0.8% and −0.4% in the plane and +0.2% along its normal", "values": {"valence_offset_eV": 2.21, "conduction_offset_eV": 2.36, "work_of_separation_J_per_m2": 1.09, "shortest_distance_across_A": 1.92, "interface_dipole_eV": -0.26, "alignment": "staggered (type II), with the lower conduction edge in SnO₂ and the higher valence edge in GaN"}, "standard_errors": {"valence_offset_eV": 0.2, "conduction_offset_eV": 0.2}, "definitions": {"valence_offset_eV": "The film's valence edge less the substrate's.", "conduction_offset_eV": "The film's conduction edge less the substrate's.", "work_of_separation_J_per_m2": "The energy to part the interface into two relaxed slabs, with the film still strained.", "shortest_distance_across_A": "The shortest distance between an atom of the substrate and one of the film.", "interface_dipole_eV": "How far joining raises the film's levels against the substrate's, from where a common vacuum level puts them.", "standard_errors": "Rough allowances for tied endings, a field in a slab or charge in r²SCAN's bands. They aren't statistical, and leave out the method's own error."}, "search": ["the learned potential PET-MAD, with D3's dispersion, relaxed 32 placings, and has a work of separation of 1.07 J/m² for this one", "SnO₂ ends, before relaxing and in one cell of its face, in O, Sn₂O₂ at 1.3 Å, O at 2.6 Å", "GaN ends, before relaxing and in one cell of its face, in GaN, GaN at 1.6 Å"], "other_endings": [], "bonding": "shortest distance across 1.92 Å (Ga–O, the film's atom first); contacts within 1.17 times their covalent radii and 0.7 Å of both atoms' shortest: Ga–O 4.6 per nm² at 1.92–2.01 Å", "structure": {"cell_A": [[3.205, 0.0, 0.0], [0.0, 13.441, 0.0], [0.0, 0.0, 51.84]], "symbols": "O Sn Sn O O O O Sn Sn O O O O Sn Sn O O O O Sn Sn O O O O Sn Sn O O O O Sn Sn O O O O Sn Sn O O O O Sn Sn O O O O Sn Sn O O O O Sn Sn O O O O Sn Sn O O O O Sn Sn O O O Ga N Ga N Ga N Ga N Ga N Ga N Ga N Ga N Ga N Ga N Ga N Ga N Ga N Ga N Ga N Ga N Ga N Ga N Ga N Ga N Ga N Ga N Ga N Ga N Ga N Ga N Ga N Ga N Ga N Ga N Ga N Ga N Ga N Ga N Ga N Ga N", "substrate_atoms": 72, "positions_from_the_learned_potential_A": [[3.2, 6.72, 6.58], [3.2, 3.36, 8.02], [1.6, 6.72, 7.75], [1.6, 2.11, 7.76], [1.6, 4.6, 7.75], [0.0, 6.72, 9.2], [3.2, 3.36, 10.01], [3.2, 13.44, 11.24], [1.6, 3.36, 11.33], [1.6, 5.4, 11.29], [1.6, 1.31, 11.29], [0.0, 3.36, 12.59], [0.0, 0.0, 13.34], [0.0, 3.36, 14.64], [1.6, 0.0, 14.64], [1.6, 2.05, 14.64], [1.6, 4.67, 14.64], [0.0, 0.0, 15.95], [0.0, 3.36, 16.7], [0.0, 0.0, 18.0], [1.6, 3.36, 18.0], [1.6, 5.41, 18.0], [1.6, 1.31, 18.0], [0.0, 3.36, 19.31], [0.0, 0.0, 20.06], [3.2, 3.35, 21.35], [1.6, 0.0, 21.3], [1.6, 2.04, 21.37], [1.6, 4.65, 21.4], [3.2, 0.02, 22.64], [0.0, 3.25, 23.43], [0.0, 0.0, 24.61], [1.6, 3.4, 24.76], [1.6, 5.49, 24.69], [1.6, 1.27, 24.93], [0.0, 3.74, 25.94], [3.2, 0.0, 6.58], [3.2, 10.08, 8.02], [1.6, 13.44, 7.75], [1.6, 8.83, 7.76], [1.6, 11.32, 7.75], [0.0, 13.44, 9.2], [3.2, 10.08, 10.01], [3.2, 6.72, 11.24], [1.6, 10.08, 11.33], [1.6, 12.12, 11.29], [1.6, 8.03, 11.29], [0.0, 10.08, 12.59], [0.0, 6.72, 13.34], [0.0, 10.08, 14.64], [1.6, 6.72, 14.64], [1.6, 8.77, 14.64], [1.6, 11.39, 14.64], [0.0, 6.72, 15.95], [0.0, 10.08, 16.7], [0.0, 6.72, 18.0], [1.6, 10.08, 18.0], [1.6, 12.13, 18.0], [1.6, 8.03, 18.0], [0.0, 10.08, 19.31], [0.0, 6.72, 20.06], [3.2, 10.09, 21.39], [1.6, 6.72, 21.32], [1.6, 8.79, 21.43], [1.6, 11.4, 21.41], [3.2, 6.71, 22.61], [0.0, 10.18, 23.52], [0.0, 6.74, 24.62], [1.6, 10.05, 24.87], [1.61, 12.16, 24.86], [1.6, 8.01, 24.63], [0.0, 9.74, 26.14], [1.61, 5.93, 45.03], [0.0, 5.05, 45.26], [0.0, 8.38, 43.7], [1.6, 7.29, 43.66], [1.61, 6.14, 42.05], [0.0, 5.03, 42.08], [0.0, 8.39, 40.48], [1.6, 7.28, 40.48], [1.6, 6.15, 38.89], [0.0, 5.04, 38.89], [0.0, 8.39, 37.3], [1.6, 7.28, 37.3], [1.6, 6.15, 35.71], [0.0, 5.04, 35.71], [0.0, 8.39, 34.11], [1.6, 7.28, 34.11], [1.61, 6.17, 32.48], [0.0, 5.06, 32.52], [0.0, 8.37, 30.87], [1.6, 7.26, 30.86], [1.61, 6.18, 29.13], [0.0, 5.06, 29.23], [0.0, 8.44, 27.67], [1.61, 7.4, 27.62], [1.61, 1.45, 45.03], [0.0, 0.57, 45.26], [0.0, 3.9, 43.7], [1.6, 2.81, 43.66], [1.61, 1.66, 42.05], [0.0, 0.55, 42.08], [0.0, 3.91, 40.48], [1.6, 2.8, 40.48], [1.6, 1.67, 38.89], [0.0, 0.56, 38.89], [0.0, 3.91, 37.3], [1.6, 2.8, 37.3], [1.6, 1.67, 35.71], [0.0, 0.56, 35.71], [0.0, 3.91, 34.11], [1.6, 2.8, 34.11], [1.6, 1.7, 32.53], [0.0, 0.57, 32.57], [0.0, 3.98, 30.89], [1.6, 2.85, 31.0], [1.6, 1.64, 29.47], [0.0, 0.55, 29.54], [0.0, 3.6, 27.86], [1.6, 2.68, 27.95], [1.61, 10.41, 45.03], [0.0, 9.53, 45.26], [0.0, 12.86, 43.7], [1.6, 11.77, 43.66], [1.61, 10.62, 42.05], [0.0, 9.51, 42.08], [0.0, 12.87, 40.48], [1.6, 11.76, 40.48], [1.6, 10.63, 38.89], [0.0, 9.52, 38.89], [0.0, 12.87, 37.3], [1.6, 11.76, 37.3], [1.6, 10.63, 35.71], [0.0, 9.52, 35.71], [0.0, 12.87, 34.11], [1.6, 11.76, 34.11], [1.6, 10.58, 32.54], [0.0, 9.48, 32.51], [0.0, 12.82, 31.05], [1.6, 11.72, 30.99], [1.6, 10.63, 29.33], [0.0, 9.56, 29.31], [0.0, 12.75, 28.12], [1.6, 11.89, 27.84]], "relaxed_positions_A": [[3.2, 6.72, 6.58], [3.2, 3.36, 8.02], [1.6, 6.72, 7.75], [1.6, 2.11, 7.76], [1.6, 4.6, 7.75], [0.0, 6.72, 9.2], [3.2, 3.36, 10.01], [3.2, 13.44, 11.24], [1.6, 3.36, 11.33], [1.6, 5.4, 11.29], [1.6, 1.31, 11.29], [0.0, 3.36, 12.59], [0.0, 0.0, 13.34], [0.0, 3.36, 14.64], [1.6, 0.0, 14.64], [1.6, 2.05, 14.64], [1.6, 4.67, 14.64], [0.0, 0.0, 15.95], [0.0, 3.36, 16.7], [0.0, 0.0, 18.0], [1.6, 3.36, 18.0], [1.6, 5.41, 18.0], [1.6, 1.31, 18.0], [0.0, 3.36, 19.31], [0.0, 0.0, 20.06], [3.2, 3.36, 21.37], [1.6, 0.01, 21.32], [1.6, 2.05, 21.34], [1.6, 4.67, 21.38], [3.2, 0.04, 22.65], [-0.0, 3.28, 23.42], [0.0, 0.03, 24.64], [1.6, 3.44, 24.76], [1.6, 5.51, 24.63], [1.6, 1.32, 24.91], [0.0, 3.81, 25.93], [3.2, 0.0, 6.58], [3.2, 10.08, 8.02], [1.6, 13.44, 7.75], [1.6, 8.83, 7.76], [1.6, 11.32, 7.75], [0.0, 13.44, 9.2], [3.2, 10.08, 10.01], [3.2, 6.72, 11.24], [1.6, 10.08, 11.33], [1.6, 12.12, 11.29], [1.6, 8.03, 11.29], [0.0, 10.08, 12.59], [0.0, 6.72, 13.34], [0.0, 10.08, 14.64], [1.6, 6.72, 14.64], [1.6, 8.77, 14.64], [1.6, 11.39, 14.64], [0.0, 6.72, 15.95], [0.0, 10.08, 16.7], [0.0, 6.72, 18.0], [1.6, 10.08, 18.0], [1.6, 12.13, 18.0], [1.6, 8.03, 18.0], [0.0, 10.08, 19.31], [0.0, 6.72, 20.06], [3.21, 10.1, 21.42], [1.6, 6.73, 21.35], [1.6, 8.8, 21.4], [1.6, 11.41, 21.38], [3.2, 6.73, 22.62], [-0.0, 10.2, 23.51], [0.0, 6.77, 24.66], [1.6, 10.08, 24.88], [1.6, 12.18, 24.84], [1.6, 8.04, 24.59], [-0.0, 9.73, 26.13], [1.61, 5.9, 44.99], [0.0, 5.02, 45.22], [0.0, 8.35, 43.66], [1.6, 7.25, 43.62], [1.61, 6.11, 42.01], [0.0, 5.0, 42.03], [0.0, 8.36, 40.44], [1.6, 7.24, 40.44], [1.6, 6.12, 38.85], [0.0, 5.0, 38.85], [0.0, 8.36, 37.26], [1.6, 7.24, 37.26], [1.6, 6.12, 35.66], [0.0, 5.0, 35.66], [0.0, 8.36, 34.07], [1.6, 7.24, 34.07], [1.6, 6.14, 32.45], [0.0, 5.03, 32.48], [0.0, 8.34, 30.84], [1.6, 7.22, 30.81], [1.6, 6.15, 29.09], [0.0, 5.03, 29.18], [0.0, 8.41, 27.64], [1.6, 7.37, 27.55], [1.61, 1.42, 44.99], [0.0, 0.54, 45.22], [0.0, 3.86, 43.66], [1.6, 2.77, 43.62], [1.61, 1.63, 42.01], [0.0, 0.51, 42.03], [0.0, 3.88, 40.44], [1.6, 2.76, 40.44], [1.6, 1.64, 38.85], [0.0, 0.52, 38.85], [0.0, 3.88, 37.26], [1.6, 2.76, 37.26], [1.6, 1.64, 35.66], [0.0, 0.52, 35.66], [0.0, 3.88, 34.07], [1.6, 2.76, 34.07], [1.6, 1.66, 32.49], [0.0, 0.54, 32.52], [0.0, 3.94, 30.86], [1.6, 2.82, 30.95], [1.6, 1.6, 29.43], [0.0, 0.52, 29.47], [0.0, 3.58, 27.84], [1.6, 2.63, 27.89], [1.61, 10.38, 44.99], [0.0, 9.5, 45.22], [0.0, 12.83, 43.66], [1.6, 11.73, 43.62], [1.61, 10.59, 42.01], [0.0, 9.48, 42.03], [0.0, 12.84, 40.44], [1.6, 11.72, 40.44], [1.6, 10.6, 38.85], [0.0, 9.48, 38.85], [0.0, 12.84, 37.26], [1.6, 11.72, 37.26], [1.6, 10.6, 35.66], [0.0, 9.48, 35.66], [0.0, 12.84, 34.07], [1.6, 11.72, 34.07], [1.6, 10.55, 32.5], [0.0, 9.45, 32.47], [0.0, 12.79, 31.01], [1.6, 11.68, 30.94], [1.6, 10.59, 29.29], [0.0, 9.51, 29.27], [0.0, 12.7, 28.07], [1.6, 11.83, 27.77]], "largest_force_eV_per_A": 0.022}, "notes_on_the_results": {"warnings": ["In r²SCAN's narrower gaps the two crystals' bands overlap, so charge that passes between them may make the offsets too small."]}, "run_times": ["structure search with the learned potential PET-MAD and D3 (144 atoms): 318 s on 16 vCPUs (AMD EPYC).", "r²SCAN+rVV10 potentials and edges of a bulk crystal in our DFT code, 2 runs (2 to 6 atoms): 6 s each on 16 vCPUs (AMD EPYC, Intel Xeon).", "HSE06 band edges of a bulk crystal in our DFT code, 2 runs (2 to 6 atoms): 4 to 5 s each on 16 vCPUs (AMD EPYC).", "r²SCAN+rVV10 relaxation of a slab in our DFT code, 3 runs (72 to 144 atoms): 54 to 346 s each on 16 vCPUs (AMD EPYC).", "r²SCAN+rVV10 single point of a slab in our DFT code, 3 runs (72 to 144 atoms): 33 to 151 s each on 16 vCPUs (AMD EPYC, Intel Xeon)."]}